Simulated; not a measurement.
{"reaction": "Ga(CH3)3 + BCl3 → Ga(CH3)2Cl + BCl2CH3", "what": "Exchange of ligands in the gas: CH3 on Ga changes places with Cl on the B of BCl3.", "about": "One reaction of two uncharged molecules in the gas. The first is a precursor for atomic layer or chemical vapour deposition, a fragment of one or the product of its earlier exchanges, and the other a co-reactant, etchant, by-product or radical that it may meet. Such reactions run where doses overlap, and are only analogues of those on a surface. The reaction was listed by rule, so the same pair may react faster in another way, and its molecules may never have been made. Each is taken as a monomer, though some, such as BH3 and many of Al's, dimerise. Formulas show which atoms are joined, and no multiple bonds.", "method": {"program": "PySCF 2.15.1, in Gaussian basis sets with density fitting. Elements beyond Kr have scalar-relativistic core potentials, and lighter ones no relativity.", "search": "The learned potential OrbMol-v2 searched each molecule's shapes, conformers and spins. It sought the path from random guesses with the bonds half made, and by drawing the free molecules together, and followed each saddle down on both sides. Isomers of one complex are taken to interconvert freely.", "structures": "The lowest few forms of each molecule and the lowest path's saddles were relaxed in ωB97X-D3(BJ), in def2-TZVP with def2-SVP on C and H. So were that path's intermediates, and the reactants' complex and the deepest one where the potential binds them by over 34 kJ/mol, in one whole spin. That functional also gave the harmonic vibrations (by finite differences), the dipoles, the Mayer bond orders and the Hirshfeld charges, whose free atoms are spherical, spin-restricted Hartree–Fock ones.", "energies": "Single points on those structures in def2-TZVPD, with no counterpoise correction. ωB97M-V is the main method, and each molecule has the spin that is lowest in it. Open shells are unrestricted, and so is a singlet saddle, pair's complex or molecule with a partly filled d shell, where ωB97X-D3(BJ) finds that lower. Those states were tested for stability only in that functional, from which the others start. The d⁰ molecules of Cr, Ru and Os were tested too, unless a doubt says otherwise, but are taken as open shells only where all four functionals prefer that by 8 kJ/mol or more, since exact exchange favours it. Other singlet molecules are restricted and untested. r²SCAN has no exact exchange, and usually puts barriers too low. Spin–orbit coupling is left out, but for the levels of free O, OH and halogen atoms, which are from separate first-order PBE0 runs in our DFT code.", "CCSD(T)": "On restricted Hartree–Fock orbitals with a frozen core, in def2-TZVPP, plus MP2's change on going to def2-QZVPP. It isn't extrapolated to a complete basis. Transition metals' outer s and p shells, and the d shells of Ga to Br and In to I, are correlated in these valence bases with no counterpoise correction, which overbinds their saddles and complexes (by up to 26 kJ/mol, or 39%, in a few tests in MP2).", "thermal_terms": "Ideal gases at 1 bar, of rigid rotors with unscaled harmonic vibrations, each in one conformer. The entropy of modes under about 100 cm⁻¹ is damped by Grimme's formula. All the methods share these terms.", "rates": "Transition-state theory from the free reactants over each saddle, with Eckart's tunnelling. That is in series with their meeting, as hard spheres 5 Å across, and with the products' parting, by detailed balance with such a meeting (or for a single product, with its falling apart at kT/h). They're forward rates, in the limit of high pressure, with any complex in a steady state. An error of 10 kJ/mol changes one eightfold at 300 °C. The shared entropies' error can be tenfold too, and isn't in the spread."}, "known_errors": ["Against measurements on small molecules, ωB97M-V missed three of our five marks. Its reaction enthalpies are off by 7 kJ/mol on average (8%) in 27 cases with no transition metal, which passed, and by 20 (24%) in 14 with one, which missed. Its 16 rates of abstraction are off threefold on average, which passed. Its 12 other rates are off twentyfold, and their changes between like cases by 106%, which missed. The worst are its only two of transition metals: Ti(NMe2)4 with NH3 is ten million times too slow, for no known reason, and Fe(CO)4 with H2, which changes spin, 20,000 times too fast. Its 20 activation energies are off by 7 kJ/mol (42%), which missed. In that order CCSD(T), which lacks that Ti case, is off by 6%, 16%, elevenfold, eightfold and 21%. Four more cases have no calculated rate. Nearly all the rates are of silanes and germanes, and none is of Mo, W, Ru, Rh or Ir, nor of an exchange between centres, a silylation, an addition to an oxo or a transfer of O.", "In 47 random cases with a rate, most of them small, a separate search from other random starts gave one over ten times higher in 1 (2%), by 300,000 times, and over ten times lower in 2.", "DFT refines only the potential's lowest saddle for a stage, unless that fails. "], "molecules": {"Ga(CH3)3": {"spin": "singlet", "reacting_bonds": ["Ga–C 1.97 Å, order 1.03"], "charges_e": ["Ga +0.52"], "dipole_D": 0.0, "symmetry_number": 6}, "BCl3": {"spin": "singlet", "reacting_bonds": ["B–Cl 1.74 Å, order 1.33"], "charges_e": ["B +0.16"], "dipole_D": 0.0, "symmetry_number": 6}, "Ga(CH3)2Cl": {"spin": "singlet", "reacting_bonds": ["Ga–Cl 2.17 Å, order 1.04"], "charges_e": ["Ga +0.53"], "dipole_D": 2.94, "symmetry_number": 2}, "BCl2CH3": {"spin": "singlet", "reacting_bonds": ["B–C 1.56 Å, order 1.21"], "charges_e": ["B +0.18"], "dipole_D": 1.52, "symmetry_number": 2}}, "reaction_enthalpy_at_298_K_kJ_mol": {"ωB97M-V": -91.7, "PW6B95-D3(BJ)": -92.4, "PBE0-D3(BJ)": -92.1, "r²SCAN-D4": -92.6, "CCSD(T)": -88.2, "range": "4.4 kJ/mol, 5% of their mean size", "signs": "agree"}, "of_which_zero_point_kJ_mol": 4.6, "reaction_entropy_at_298_K_J_mol_K": 12.5, "ωB97M-V_reaction_free_energy_at_1_bar_kJ_mol": {"100 °C": -96.3, "200 °C": -97.5, "300 °C": -98.5, "400 °C": -99.6}, "paths": [{"whole_spin": "singlet", "tries": 128, "path": "The lowest found. A lower one may exist.", "stages": [{"saddle_between": "the reactants' complex and the products' complex, by descents on the potential, whose saddle is like this one", "imaginary_mode_cm-1": "310i", "enthalpy_over_the_free_reactants_at_298_K_kJ_mol": {"ωB97M-V": 18.9, "PW6B95-D3(BJ)": 19.8, "PBE0-D3(BJ)": 16.0, "r²SCAN-D4": 14.4, "CCSD(T)": 20.7, "range": "6.3 kJ/mol, 35% of their mean size", "signs": "agree"}, "of_which_zero_point_kJ_mol": 6.0, "entropy_at_298_K_J_mol_K": -174.1, "parting": ["Ga–C 2.04 Å, order 0.80", "B–Cl 1.81 Å, order 1.08"], "forming": ["Ga–Cl 2.57 Å, order 0.24", "B–C 2.38 Å, order 0.29"], "charge_on_the_first_reactants_atoms_e": -0.01, "structure_Å": "Ga 0.00 0.00 0.00; C 0.57 -1.63 -0.93; H 1.65 -1.61 -1.15; H 0.02 -1.76 -1.87; H 0.39 -2.52 -0.30; C -1.74 0.90 -0.15; H -2.57 0.18 -0.14; H -1.89 1.61 0.68; H -1.79 1.47 -1.09; C 1.45 1.36 0.47; H 2.50 1.21 0.73; H 1.48 1.61 -0.61; H 1.05 2.24 0.99; Cl 2.71 -1.28 1.84; B 1.46 -0.13 2.32; Cl -0.22 -0.81 2.43; Cl 1.84 1.14 3.48"}], "lowest_complexes_found": [{"what": "the products' complex", "enthalpy_over_the_free_reactants_at_298_K_kJ_mol": {"ωB97M-V": -129.3, "PW6B95-D3(BJ)": -127.8, "PBE0-D3(BJ)": -133.6, "r²SCAN-D4": -131.1, "range": "5.8 kJ/mol, 4% of their mean size", "signs": "agree"}, "entropy_at_298_K_J_mol_K": -173.0, "parting": ["Ga–C 4.32 Å, order 0.00", "B–Cl 1.97 Å, order 0.81"], "forming": ["Ga–Cl 2.39 Å, order 0.48", "B–C 1.57 Å, order 1.24"], "other_bonds_between_the_two": ["Ga–Cl 2.39 Å, order 0.48"], "charge_on_the_first_reactants_atoms_e": 0.12}]}], "rates": {"°C": [100, 200, 300, 400], "log10_rate_constant_cm3_per_molecule_and_s": {"ωB97M-V": [-18.1, -17.3, -16.8, -16.4], "PW6B95-D3(BJ)": [-18.2, -17.4, -16.9, -16.5], "PBE0-D3(BJ)": [-17.7, -17.0, -16.5, -16.2], "r²SCAN-D4": [-17.5, -16.9, -16.4, -16.0], "CCSD(T)": [-18.4, -17.5, -17.0, -16.5], "range": [0.9, 0.6, 0.6, 0.5]}, "ωB97M-V_log10_chance_per_collision": [-8.6, -7.9, -7.4, -7.0], "ωB97M-V_limited_at_300_°C_by": "a saddle", "ωB97M-V_tunnelling_factor_at_the_highest_saddle": [1.1, 1.0, 1.0, 1.0]}, "run_times": ["search over shapes, conformers and spins, with the learned potential OrbMol-v2, 4 runs (4 to 13 atoms): 11 to 24 s each on 4 vCPUs (AMD EPYC, Intel Xeon).", "ωB97X-D3(BJ) relaxations and vibrations, and single points in four functionals, in PySCF, 4 runs (4 to 13 atoms): 66 to 341 s each on 4 vCPUs (AMD EPYC, Intel Xeon).", "search for a reaction's path, with the learned potential OrbMol-v2, 2 runs (17 atoms): 458 to 575 s each on 16 vCPUs (AMD EPYC).", "ωB97X-D3(BJ) saddle search and vibrations, and single points in four functionals, in PySCF (17 atoms): 1,872 s on 8 vCPUs (AMD EPYC).", "ωB97X-D3(BJ) relaxation of a complex, its vibrations, and single points in four functionals, in PySCF (17 atoms): 1,120 s on 8 vCPUs (AMD EPYC).", "CCSD(T) in a triple-zeta basis, and MP2 in that and a quadruple-zeta one, in PySCF (17 atoms): 3,034 s on 32 vCPUs (AMD EPYC).", "CCSD(T) in a triple-zeta basis, and MP2 in that and a quadruple-zeta one, in PySCF, 3 runs (7 to 13 atoms): 103 to 567 s each on 8 vCPUs (AMD EPYC, Intel Xeon).", "CCSD(T) in a triple-zeta basis, and MP2 in that and a quadruple-zeta one, in PySCF (4 atoms): 63 s on 4 vCPUs (AMD EPYC)."]}